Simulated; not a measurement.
{"formula": "BaSc2Ge3O10", "space_group": "P2_1/m", "property": "orbital make-up of the electronic states", "method": {"name": "r²SCAN, with Löwdin's projections of the states", "program": "our DFT code", "known_error": "In our tests on 61 crystals, our DFT code and VASP agreed within 0.05 eV on a centre and 1 point on a share nine times in ten, but another choice of orbitals often changes a share by 10 to 60% of itself, and typically moves a centre by 0.1 eV, or by 0.3 for an early metal's d and 0.7 for a metal's p."}, "notes": ["Our DFT code projects the states on free atoms' orbitals, made orthogonal by Löwdin's method, and our own script averages over energy, so counts and shares are approximate.", "A shell's centre is the mean energy of the middle 80% of its filled states, over all its element's atoms, and its marks are the means around their 10% and 90% points. Its count includes its share of the bonds, so a formally empty shell has one too.", "What a shell has below the lowest energy that is counted, as in the 2s bands of N, O and F, is left out, so its count can be short.", "Energies are from the valence-band top, and states are counted down to −12 eV, or −17 for Ba 5p and Ge 4s. A shell may have gaps between its marks, so its centre is a mean and needn't be a level. Weight in a distant band can pull a mark far out, and the centre too.", "The shares of the highest filled and the lowest empty state are means over any states that are degenerate with them. Those within 0.3 eV can differ, since a flatter band nearby can outweigh that state.", "The empty d shell of Ba is projected on for the shares, and not for the counts.", "The d shells of Ba and Sc are wide enough to take in part of the neighbours' states, so their weight in the filled states can be too high.", "These states are calculated without spin–orbit coupling, which would split Ba 5p.", "The remaining notes are on the crystal's structure and ground state.", "The gap in r²SCAN is typically 20 to 30% too narrow, by our tests."], "caution": "Some of these results are doubtful; see the notes after them.", "values": {"filled_shells": {"Ba 5p": {"electrons_per_atom": 5.9, "centre_eV": -10.0, "lower_mark_eV": -10.2, "upper_mark_eV": -8.9}, "Sc 3d": {"electrons_per_atom": 1.1, "centre_eV": -2.39, "lower_mark_eV": -4.8, "upper_mark_eV": -0.8}, "Ge 4s": {"electrons_per_atom": 0.5, "centre_eV": -6.76, "lower_mark_eV": -7.8, "upper_mark_eV": -4.9}, "Ge 4p": {"electrons_per_atom": 1.0, "centre_eV": -3.74, "lower_mark_eV": -5.3, "upper_mark_eV": -2.0}, "O 2p": {"electrons_per_atom": 5.1, "centre_eV": -2.02, "lower_mark_eV": -5.0, "upper_mark_eV": -0.4}}, "shares_within_0.3_eV_of_the_valence_band_top_percent": {"O 2p": 96, "Sc 3d": 1, "Ba 5d": 1, "the rest": 2}, "shares_within_0.3_eV_of_the_conduction_band_bottom_percent": {"Ge 4s": 19, "Sc 3d": 14, "O 2p": 12, "Ba 5d": 3, "Ge 4p": 1, "the rest": 51}, "shares_of_the_highest_filled_state_percent": {"O 2p": 97, "Sc 3d": 1, "Ge 4p": 1, "the rest": 1}, "shares_of_the_lowest_empty_state_percent": {"Ge 4s": 19, "O 2p": 11, "Sc 3d": 8, "Ba 5d": 2, "the rest": 60}}, "structure": {"cell": {"a": 5.455, "b": 12.153, "c": 6.725, "beta": 107.66}, "sites": [["Ba", "2e", 0.2216, 0.25, 0.4681], ["Sc", "4f", 0.1408, 0.6043, 0.169], ["Ge", "2e", 0.4353, 0.25, 0.0204], ["Ge", "4f", 0.3028, 0.5434, 0.7011], ["O", "2e", 0.1229, 0.25, 0.8504], ["O", "2e", 0.7026, 0.25, 0.9314], ["O", "4f", 0.1122, 0.5344, 0.8704], ["O", "4f", 0.122, 0.606, 0.4709], ["O", "4f", 0.4394, 0.1378, 0.1873], ["O", "4f", 0.4707, 0.0767, 0.695]], "relaxed_in": "r²SCAN", "starting_structure": "a guess, made by putting other elements into another crystal's structure, and relaxing or resizing it with learned potentials"}, "ground_state": {"method": "r²SCAN", "program": "our DFT code", "energy_above_hull_meV_per_atom": 0, "magnetic_order": "none"}, "notes_on_the_results": {"notes": ["The highest energy at which Ba 5p holds most of the states is −9.85 eV, and the next band begins 1.90 eV above that.", "The rest of the states lies in shells that aren't named, such as most elements' outer s, or in no orbital, as between the atoms. At the conduction-band bottom it is so large that the named shells are a poor description. Most metals' empty p shells aren't projected on, so their neighbours' counts and shares take in part of that weight."]}, "run_times": {"this_property": ["Our DFT code, r²SCAN single point with density of states, 2 runs (32 atoms, 60 k-points, 495-point k-mesh for the density of states): 78 to 86 s each on 16 vCPUs (AMD EPYC).", "Of these, the runs added for the analysis of the shells (methods run: r²SCAN) used 23 vCPU-minutes.", "Of these, the runs added for the analysis of the band edges (methods run: r²SCAN) used 21 vCPU-minutes.", "A calculation may also rest on runs that weren't added for it."]}}